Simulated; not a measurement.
{"formula": "Cs2KGdBr6", "space_group": "Fm-3m", "property": "effective masses", "method": {"name": "r²SCAN+rVV10 without spin–orbit coupling or phonons, as the bare bands' conductivity masses, averaged over each edge's carriers at 300 K", "program": "The DFT code and BoltzTraP2 26.3.1"}, "notes": ["The distance to the next band is the least at one k-point, among the states within 0.1 eV of the edge.", "A density-of-states mass is that of one band with both spins which would hold as many carriers.", "Spin–orbit coupling on its heavy atoms can change the masses markedly.", "Spin–orbit coupling splits a degenerate valence top, and in our tests on nine cubic crystals made the holes' density-of-states mass 1.8 times lighter.", "The moments are held in their order, which a real crystal may have lost at 300 K. Another order, even of nearly the same energy, can halve or double a heavy mass.", "Values are capped at 50 mₑ. A heavier mass is only rough, and the interpolation's noise can make it far too light.", "The remaining notes are on the crystal's structure and ground state.", "The gap of a halide in r²SCAN+rVV10 is typically 25 to 35% too narrow, by our tests.", "r²SCAN+rVV10 can choose the wrong magnetic order, or give one to a crystal that really has none."], "caution": "Some of these results are doubtful; see the notes after them.", "structure": {"cell": {"a": 11.69}, "sites": [["Cs", "8c", 0.25, 0.25, 0.25], ["K", "4a", 0, 0, 0], ["Gd", "4b", 0.5, 0.5, 0.5], ["Br", "24e", 0.2612, 0, 0]], "relaxed_in": "r²SCAN+rVV10", "starting_structure": "a guess, made by putting other elements into another crystal's structure, and relaxing or resizing it with learned potentials"}, "values": {"electron_mass_mₑ": "over 50", "electron_density_of_states_mass_mₑ": 24, "effective_density_of_conduction_states_at_300_K_per_cm3": 3e+21, "conduction_bottom_at": "Γ", "distance_to_the_next_conduction_band_of_its_spin_eV": 0.05, "distance_to_the_conduction_bottom_of_the_other_spin_eV": 0.91, "hole_mass_mₑ": 2.3, "hole_density_of_states_mass_mₑ": 8.0, "effective_density_of_valence_states_at_300_K_per_cm3": 5.6e+20, "valence_top_at": "Γ", "distance_to_the_next_valence_band_of_its_spin_eV": 0.0, "distance_to_the_valence_top_of_the_other_spin_eV": 0.0}, "ground_state": {"method": "r²SCAN+rVV10", "program": "dft", "energy_above_hull_meV_per_atom": 26, "magnetic_order": "ferromagnetic", "kind_of_order_is_decided_in_this_method": false}, "notes_on_the_results": {"notes": ["Electrons, whose edge lies at Γ: 2300 mₑ in all directions. Their density-of-states mass, that of one band with both spins which would hold as many carriers as all their valleys do, is 24.3 mₑ. At the edge's own wavevector, the next band of its spin lies 0.07 eV higher. Among the states within 0.1 eV of the edge, that vertical distance falls to about 0.05 eV. The other spin's edge lies about 0.91 eV higher.", "Three bands of one spin meet at the valence top, to within 5 meV.", "HSE06 puts the conduction bottom in the other spin, so the electrons' masses may differ from these.", "The conduction bottom is probably gadolinium's empty 4f level, as it chiefly was in 161 of the 162 similar crystals with such heavy electrons whose edges we analysed. The electrons' masses then depend strongly on where that level falls, and in one repeat a second code's was nearly three times as heavy.", "The remaining notes are on the crystal's structure and ground state.", "The magnetic order is undecided, since the lowest states are too close to rank with confidence. The spins lie 8.3 Å or more apart and hardly couple, so they would be paramagnetic at all but the lowest temperatures."], "on_the_method": {"known_error": "We have no test on magnets or on bands as narrow as its electrons', whose masses depend strongly on the functional, and whose real carriers often hop as small polarons."}}, "run_times": {"this_property": ["r²SCAN+rVV10 single point with band energies, 6 runs (10 atoms, 128 k-points, spin-polarised): from 11 s (bands at 25 k-points) to 68 s (bands at 320 k-points) on 16 vCPUs (Intel Xeon), summing to 3.0 min.", "r²SCAN+rVV10 single point with band energies (10 atoms, 128 k-points, bands at 1 k-point, spin-polarised): 19 s on 4 vCPUs (Intel Xeon).", "BoltzTraP2, band interpolation and Boltzmann transport (10 atoms, 20 bands, 205 irreducible k-points): 10 s on 4 vCPUs (AMD EPYC).", "Together these used 50 vCPU-minutes."]}}